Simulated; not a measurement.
{"reaction": "SnCl4 + SiHCl3 → Sn(SiCl3)Cl3 + HCl", "what": "Silylation in the gas: the SiCl3 of SiHCl3 takes the place of Cl on Sn, and that leaves with its H.", "about": "One reaction of two uncharged molecules in the gas. The first is a precursor for atomic layer or chemical vapour deposition, a fragment of one or the product of its earlier exchanges, and the other a co-reactant, etchant, by-product or radical that it may meet. Such reactions run where doses overlap, and are only analogues of those on a surface. The reaction was listed by rule, so the same pair may react faster in another way, and its molecules may never have been made. Each is taken as a monomer, though some, such as BH3 and many of Al's, dimerise. Formulas show which atoms are joined, and no multiple bonds.", "method": {"program": "PySCF 2.15.1, in Gaussian basis sets with density fitting. Elements beyond Kr have scalar-relativistic core potentials, and lighter ones no relativity.", "search": "The learned potential OrbMol-v2 searched each molecule's shapes, conformers and spins. It sought the path from random guesses with the bonds half made, and by drawing the free molecules together, and followed each saddle down on both sides. Isomers of one complex are taken to interconvert freely.", "structures": "The lowest few forms of each molecule and the lowest path's saddles were relaxed in ωB97X-D3(BJ), in def2-TZVP with def2-SVP on C and H. So were that path's intermediates, and the reactants' complex and the deepest one where the potential binds them by over 34 kJ/mol, in one whole spin. That functional also gave the harmonic vibrations (by finite differences), the dipoles, the Mayer bond orders and the Hirshfeld charges, whose free atoms are spherical, spin-restricted Hartree–Fock ones.", "energies": "Single points on those structures in def2-TZVPD, with no counterpoise correction. ωB97M-V is the main method, and each molecule has the spin that is lowest in it. Open shells are unrestricted, and so is a singlet saddle, pair's complex or molecule with a partly filled d shell, where ωB97X-D3(BJ) finds that lower. Those states were tested for stability only in that functional, from which the others start. The d⁰ molecules of Cr, Ru and Os were tested too, unless a doubt says otherwise, but are taken as open shells only where all four functionals prefer that by 8 kJ/mol or more, since exact exchange favours it. Other singlet molecules are restricted and untested. r²SCAN has no exact exchange, and usually puts barriers too low. Spin–orbit coupling is left out, but for the levels of free O, OH and halogen atoms, which are from separate first-order PBE0 runs in our DFT code.", "CCSD(T)": "On restricted Hartree–Fock orbitals with a frozen core, in def2-TZVPP, plus MP2's change on going to def2-QZVPP. It isn't extrapolated to a complete basis. Transition metals' outer s and p shells, and the d shells of Ga to Br and In to I, are correlated in these valence bases with no counterpoise correction, which overbinds their saddles and complexes (by up to 26 kJ/mol, or 39%, in a few tests in MP2).", "thermal_terms": "Ideal gases at 1 bar, of rigid rotors with unscaled harmonic vibrations, each in one conformer. The entropy of modes under about 100 cm⁻¹ is damped by Grimme's formula. All the methods share these terms.", "rates": "Transition-state theory from the free reactants over each saddle, with Eckart's tunnelling. That is in series with their meeting, as hard spheres 5 Å across, and with the products' parting, by detailed balance with such a meeting (or for a single product, with its falling apart at kT/h). They're forward rates, in the limit of high pressure, with any complex in a steady state. An error of 10 kJ/mol changes one eightfold at 300 °C. The shared entropies' error can be tenfold too, and isn't in the spread."}, "known_errors": ["Against measurements on small molecules, ωB97M-V missed three of our five marks. Its reaction enthalpies are off by 7 kJ/mol on average (8%) in 27 cases with no transition metal, which passed, and by 20 (24%) in 14 with one, which missed. Its 16 rates of abstraction are off threefold on average, which passed. Its 12 other rates are off twentyfold, and their changes between like cases by 106%, which missed. The worst are its only two of transition metals: Ti(NMe2)4 with NH3 is ten million times too slow, for no known reason, and Fe(CO)4 with H2, which changes spin, 20,000 times too fast. Its 20 activation energies are off by 7 kJ/mol (42%), which missed. In that order CCSD(T), which lacks that Ti case, is off by 6%, 16%, elevenfold, eightfold and 21%. Four more cases have no calculated rate. Nearly all the rates are of silanes and germanes, and none is of Mo, W, Ru, Rh or Ir, nor of an exchange between centres, a silylation, an addition to an oxo or a transfer of O.", "In 47 random cases with a rate, most of them small, a separate search from other random starts gave one over ten times higher in 1 (2%), by 300,000 times, and over ten times lower in 2.", "DFT refines only the potential's lowest saddle for a stage, unless that fails. "], "molecules": {"SnCl4": {"spin": "singlet", "reacting_bonds": ["Sn–Cl 2.28 Å, order 1.04"], "charges_e": ["Sn +0.56"], "dipole_D": 0.02, "symmetry_number": 12}, "SiHCl3": {"spin": "singlet", "reacting_bonds": ["H–Si 1.47 Å, order 0.94"], "dipole_D": 0.83, "symmetry_number": 3}, "Sn(SiCl3)Cl3": {"spin": "singlet", "reacting_bonds": ["Sn–Si 2.52 Å, order 0.84"], "charges_e": ["Sn +0.42"], "dipole_D": 2.45, "symmetry_number": 3}, "HCl": {"spin": "singlet", "reacting_bonds": ["H–Cl 1.28 Å, order 0.99"], "dipole_D": 1.26, "symmetry_number": 1}}, "reaction_enthalpy_at_298_K_kJ_mol": {"ωB97M-V": 50.5, "PW6B95-D3(BJ)": 45.6, "PBE0-D3(BJ)": 39.6, "r²SCAN-D4": 48.3, "CCSD(T)": 51.1, "range": "11.5 kJ/mol, 24% of their mean size", "signs": "agree"}, "of_which_zero_point_kJ_mol": -6.4, "reaction_entropy_at_298_K_J_mol_K": -7.4, "ωB97M-V_reaction_free_energy_at_1_bar_kJ_mol": {"100 °C": 54.3, "200 °C": 56.4, "300 °C": 58.5, "400 °C": 60.8}, "paths": [{"whole_spin": "singlet", "tries": 192, "path": "The lowest found. A lower one may exist.", "stages": [{"saddle_between": "the reactants' complex and the products' complex, by descents in DFT", "imaginary_mode_cm-1": "1198i", "enthalpy_over_the_free_reactants_at_298_K_kJ_mol": {"ωB97M-V": 226.8, "PW6B95-D3(BJ)": 207.6, "PBE0-D3(BJ)": 193.3, "r²SCAN-D4": 191.7, "CCSD(T)": 227.4, "range": "35.7 kJ/mol, 17% of their mean size", "signs": "agree"}, "of_which_zero_point_kJ_mol": -9.0, "entropy_at_298_K_J_mol_K": -154.2, "parting": ["Sn–Cl 2.57 Å, order 0.58", "H–Si 1.86 Å, order 0.28"], "forming": ["Sn–Si 2.82 Å, order 0.55", "H–Cl 1.53 Å, order 0.47"], "other_bonds_between_the_two": ["Sn–H 2.06 Å, order 0.14"], "charge_on_the_first_reactants_atoms_e": -0.02, "structure_Å": "Sn 0.00 0.00 0.00; Cl 0.77 2.02 -0.78; Cl 1.75 -1.36 -0.57; Cl 0.44 -0.49 2.49; Cl -1.75 -1.14 -0.96; Cl -2.78 2.23 -0.45; Si -2.01 1.52 1.28; H -0.65 0.41 1.91; Cl -1.39 3.08 2.42; Cl -3.45 0.48 2.26"}]}], "rates": {"°C": [100, 200, 300, 400], "log10_rate_constant_cm3_per_molecule_and_s": {"ωB97M-V": [-45.9, -39.3, -35.0, -31.9], "PW6B95-D3(BJ)": [-43.2, -37.2, -33.2, -30.4], "PBE0-D3(BJ)": [-41.2, -35.6, -31.9, -29.3], "r²SCAN-D4": [-41.0, -35.5, -31.8, -29.2], "CCSD(T)": [-46.0, -39.4, -35.0, -32.0], "range": [5.0, 3.9, 3.2, 2.8]}, "ωB97M-V_log10_chance_per_collision": [-36.3, -29.8, -25.5, -22.4], "ωB97M-V_limited_at_300_°C_by": "a saddle", "ωB97M-V_tunnelling_factor_at_the_highest_saddle": [3.0, 1.9, 1.5, 1.3]}, "run_times": ["search over shapes, conformers and spins, with the learned potential OrbMol-v2, 4 runs (2 to 8 atoms): 10 to 23 s each on 4 vCPUs (AMD EPYC, Intel Xeon).", "ωB97X-D3(BJ) relaxations and vibrations, and single points in four functionals, in PySCF, 2 runs (5 atoms): 83 to 148 s each on 8 vCPUs (Intel Xeon).", "ωB97X-D3(BJ) relaxations and vibrations, and single points in four functionals, in PySCF (8 atoms): 456 s on 16 vCPUs (AMD EPYC).", "ωB97X-D3(BJ) relaxations and vibrations, and single points in four functionals, in PySCF (2 atoms): 8 s on 4 vCPUs (AMD EPYC).", "search for a reaction's path, with the learned potential OrbMol-v2, 2 runs (10 atoms): 258 to 392 s each on 16 vCPUs (AMD EPYC).", "ωB97X-D3(BJ) saddle search and vibrations, and single points in four functionals, in PySCF (10 atoms): 2,548 s on 16 vCPUs (AMD EPYC).", "CCSD(T) in a triple-zeta basis, and MP2 in that and a quadruple-zeta one, in PySCF (10 atoms): 3,172 s on 32 vCPUs (AMD EPYC).", "CCSD(T) in a triple-zeta basis, and MP2 in that and a quadruple-zeta one, in PySCF (5 atoms): 290 s on 8 vCPUs (AMD EPYC).", "CCSD(T) in a triple-zeta basis, and MP2 in that and a quadruple-zeta one, in PySCF, 2 runs (2 to 5 atoms): 4 to 143 s each on 4 vCPUs (AMD EPYC).", "CCSD(T) in a triple-zeta basis, and MP2 in that and a quadruple-zeta one, in PySCF (8 atoms): 1,986 s on 16 vCPUs (AMD EPYC)."]}